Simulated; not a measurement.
{"material": "Amm2 BaTiO₃(100) on I-4 ZnAl₂Se₄(100)", "family": "junctions of semiconductors and insulators", "design": {"substrate": "ZnAl2Se4", "film": "BaTiO3 Amm2", "fit": 1}, "method": "One abrupt interface between two stoichiometric slabs in vacuum, at 0 K, with the film strained to the substrate. The bulk runs that line the slabs up are on that build too, but HSE06's edges are from an earlier one, and keep the places that they have there against the middle of r²SCAN+rVV10's gap. Indices are on the axes of each space group's standard setting. Each crystal was relaxed beforehand in r²SCAN+rVV10 in VASP. The learned potential PET-MAD ranked its faces and endings, and with D3 chose the arrangement, and but for magnetic metals and some other magnets set the film's thinning and inner displacements and each slab's far face, which DFT at first holds as they are. On earlier builds of our DFT code (PAW, 480 eV, dipole correction), r²SCAN+rVV10 first relaxed up to 6 Å on each side of the interface, and the same atoms of each slab alone, for up to three pairs of endings. The reported pair is the one that then had the highest work of separation less the cost of its two cuts, which is the potential's less what the bare slabs gain in DFT. Our DFT code's own optimiser moved every atom of the film, in the joined cell and alone, and the substrate's outer layers in the joined cell. The bare substrate stayed as it was. In the joined cell the film also started from the evenly strained crystal's heights, and the lower result counts. Band edges are those of the unstrained bulk crystals in HSE06, plus any spin–orbit shift, lined up by the atoms' potentials in each slab's middle, and followed to the interface along any field there. The spin–orbit shifts of ZnAl₂Se₄ and BaTiO₃ are from r²SCAN in VASP.", "check_against_measurements": {"summary": "The valence offsets were compared with published measurements on 103 pairs, whatever face was measured, and the conduction offsets on 40, many of them derived from measured gaps. They were 0.91 and 0.93 eV off (root mean square). Half of the valence offsets were within 0.38 eV, but 19 missed by over 1 eV, and the worst by 3.9 eV. Sorted afterwards, those with a face that is said to be made neutral by a partly filled plane, or with a warning of a field, did no better than predicting no change, and those with a gap of over 6 eV were about 1.2 eV off. The work and the dipole are unchecked. About a fifth of the library was added after this comparison: most of its magnets, ordered alloys and semimetals, every crystal of over 24 atoms, and those with Pr, Nd or a noble gas.", "properties": {"valence offset": {"bar": "missed, with a mean error in a change of 0.92 eV, against a bar of 0.35 and 1.76 for predicting no change", "least_change_taken_as_resolved": "0.95 eV"}, "conduction offset": {"bar": "missed, with a mean error in a change of 0.70 eV, against a bar of 0.35 and 1.42 for predicting no change", "least_change_taken_as_resolved": "0.95 eV"}}}, "known_limit": "Our DFT code often warns that a k-mesh, which is shifted off Γ, lacks the crystal's symmetry. For 107 bulk crystals with that warning, the HSE06 gaps were within 0.1 eV of VASP's. Its effect on the slabs is untested.", "warnings": ["Nothing tests how far the two crystals would react in time, or whether this interface could be grown. Other faces, endings or oxygen contents can give very different values."], "caution": "Some of these results are doubtful; see the notes after them.", "substrate": {"formula": "ZnAl2Se4", "space_group": "I-4", "lattice_lengths_A": [5.543, 5.543, 10.852], "face": "(100)", "cells_in_the_ending": 1, "outer_planes_before_relaxing": "Se₂, ZnAl₂ at 1.5 Å, Se₄ at 2.8 Å (the cut goes through a plane of Se₄, and leaves it partly filled, with Se₂)", "on_the_relaxed_bare_face": "each element's outermost atom lies at a depth of 0.0 Å for Se, 1.3 Å for Al and 1.8 Å for Zn", "hse06_gap_eV": 3.23, "r2scan_rvv10_gap_without_spin_orbit_coupling_eV": 2.9, "spin_orbit_coupling_included": true, "bare_ionisation_energy_eV": 7.27, "bare_electron_affinity_eV": 4.04}, "film": {"formula": "BaTiO3", "space_group": "Amm2", "lattice_lengths_A": [3.972, 5.668, 5.683], "face": "(100)", "cells_in_the_ending": 1, "outer_planes_before_relaxing": "BaO, TiO₂ at 2.0 Å", "on_the_relaxed_bare_face": "each element's outermost atom lies at a depth of 0.0 Å for O, 0.0 Å for Ba and 1.9 Å for Ti", "note": "The lattice lengths are the unstrained crystal's, and the bare levels the strained film's.", "hse06_gap_eV": 3.52, "r2scan_rvv10_gap_without_spin_orbit_coupling_eV": 2.44, "spin_orbit_coupling_included": true, "bare_ionisation_energy_eV": 3.74, "bare_electron_affinity_eV": 0.23}, "fit": "4 cells of BaTiO₃(100) on 1 of ZnAl₂Se₄(100), with [001] along [010], in 60.2 Å² and 149 atoms; the film is strained by −2.5% and −4.3% in the plane, and started at +2.7% along its normal", "values": {"valence_offset_eV": null, "conduction_offset_eV": null, "work_of_separation_J_per_m2": null, "shortest_distance_across_A": 3.44, "interface_dipole_eV": null, "alignment": null}, "standard_errors": {"valence_offset_eV": null, "conduction_offset_eV": null, "interface_dipole_eV": null}, "definitions": {"valence_offset_eV": "The film's valence edge less the substrate's.", "conduction_offset_eV": "The film's conduction edge less the substrate's.", "work_of_separation_J_per_m2": "The energy to part the interface into two relaxed slabs, with the film still strained.", "shortest_distance_across_A": "The shortest distance between an atom of the substrate and one of the film.", "interface_dipole_eV": "How far joining raises the film's levels against the substrate's, from where a common vacuum level puts them.", "standard_errors": "Rough allowances for a field in a slab, charge in r²SCAN's bands or a semimetal's gap on the k-mesh. They aren't statistical, and leave out the method's own error."}, "search": ["ZnAl₂Se₄ ends, before relaxing and in one cell of its face, in Se₂, ZnAl₂ at 1.5 Å, Se₄ at 2.8 Å (the cut goes through a plane of Se₄, and leaves it partly filled, with Se₂)", "BaTiO₃ ends, before relaxing and in one cell of its face, in BaO, TiO₂ at 2.0 Å"], "other_endings": ["ranked 0.55 J/m² behind, while the films were nearly rigid, was the pair with BaTiO₃ ending in TiO₂, BaO at 2.0 Å", "only the first pair of endings had its film freed, so the others' values aren't given"], "bonding": "shortest distance across 3.44 Å (Ba–Se, the film's atom first); contacts within 1.17 times their covalent radii and 0.7 Å of both atoms' shortest: Ba–Se 6.6 per nm² at 3.44–3.52 Å", "structure": {"cell_A": [[5.543, 0.0, 0.0], [0.0, 10.852, 0.0], [0.0, 0.0, 56.0]], "symbols": "Se Se Zn Al Al Se Se Se Se Zn Al Al Se Se Se Se Zn Al Al Se Se Se Se Zn Al Al Se Se Se Se Zn Al Al Se Se Se Se Zn Al Al Se Se Se Se Zn Al Al Se Se Ti O O Ba O Ti O O Ba O Ti O O Ba O Ti O O Ba O Ti O O Ba O Ti O O Ba O Ti O O Ba O Ti O O Ba O Ti O O Ba O Ti O O Ba O Ti O O Ba O Ti O O Ba O Ti O O Ba O Ti O O Ba O Ti O O Ba O Ti O O Ba O Ti O O Ba O Ti O O Ba O Ti O O Ba O Ti O O Ba O", "substrate_atoms": 49, "positions_from_the_learned_potential_A": [[1.46, 1.28, 7.46], [4.11, 4.14, 7.57], [0.35, 0.46, 9.29], [5.17, 4.98, 9.39], [2.74, 2.65, 8.8], [4.13, 6.88, 10.35], [1.45, 9.42, 10.4], [1.42, 3.95, 10.47], [4.1, 1.47, 10.5], [2.76, 5.45, 11.85], [2.79, 10.84, 11.82], [0.01, 8.15, 11.83], [1.37, 1.41, 13.15], [4.23, 3.99, 13.2], [4.08, 9.42, 13.23], [1.4, 6.86, 13.29], [0.0, 0.0, 14.6], [5.54, 5.43, 14.6], [2.77, 2.71, 14.6], [4.14, 6.86, 15.91], [1.46, 9.42, 15.97], [1.31, 3.99, 16.01], [4.17, 1.43, 16.06], [2.77, 5.43, 17.37], [2.77, 0.0, 17.37], [0.0, 8.14, 17.37], [1.37, 1.43, 18.69], [4.23, 3.99, 18.74], [4.08, 9.42, 18.78], [1.4, 6.86, 18.83], [0.0, 0.0, 20.15], [0.0, 5.43, 20.15], [2.77, 2.71, 20.15], [4.15, 6.89, 21.47], [1.44, 9.4, 21.54], [1.3, 4.0, 21.58], [4.18, 1.42, 21.64], [2.75, 5.49, 22.83], [2.78, 10.82, 22.89], [5.53, 8.15, 22.93], [1.46, 1.46, 24.26], [4.11, 3.97, 24.28], [4.04, 9.37, 24.39], [1.43, 6.91, 24.46], [5.22, 0.36, 25.36], [0.35, 5.02, 25.28], [2.82, 2.64, 25.86], [1.41, 4.11, 27.13], [4.1, 1.25, 27.24], [5.35, 5.56, 48.38], [3.98, 4.31, 48.54], [3.97, 7.02, 48.54], [2.58, 5.59, 46.53], [5.35, 5.61, 46.51], [5.34, 5.58, 44.36], [3.97, 4.26, 44.45], [3.97, 6.97, 44.45], [2.58, 5.59, 42.34], [5.35, 5.61, 42.46], [5.35, 5.55, 40.23], [3.95, 4.28, 40.37], [3.95, 6.97, 40.38], [2.58, 5.59, 38.26], [5.35, 5.61, 38.38], [5.35, 5.55, 36.15], [3.95, 4.28, 36.3], [3.95, 6.97, 36.3], [2.58, 5.58, 34.18], [5.35, 5.6, 34.27], [5.34, 5.57, 32.03], [3.96, 4.24, 32.14], [3.96, 6.95, 32.13], [2.57, 5.59, 30.08], [5.33, 5.61, 30.18], [5.35, 0.13, 48.38], [3.98, 9.73, 48.54], [3.97, 1.59, 48.54], [2.58, 0.17, 46.53], [5.35, 0.18, 46.51], [5.34, 0.15, 44.36], [3.97, 9.69, 44.45], [3.97, 1.55, 44.45], [2.58, 0.16, 42.34], [5.35, 0.18, 42.46], [5.35, 0.13, 40.23], [3.95, 9.7, 40.37], [3.95, 1.55, 40.38], [2.58, 0.16, 38.26], [5.35, 0.18, 38.38], [5.35, 0.13, 36.15], [3.95, 9.7, 36.3], [3.95, 1.55, 36.3], [2.58, 0.16, 34.19], [5.35, 0.17, 34.27], [5.35, 0.18, 32.04], [3.96, 9.66, 32.13], [3.96, 1.52, 32.13], [2.58, 0.17, 30.07], [5.38, 0.15, 30.19], [2.58, 2.85, 48.38], [1.21, 1.59, 48.54], [1.2, 4.3, 48.54], [5.35, 2.88, 46.53], [2.58, 2.9, 46.51], [2.57, 2.86, 44.36], [1.2, 1.55, 44.45], [1.2, 4.26, 44.45], [5.35, 2.87, 42.34], [2.58, 2.9, 42.46], [2.58, 2.84, 40.23], [1.18, 1.56, 40.37], [1.18, 4.26, 40.38], [5.35, 2.87, 38.26], [2.58, 2.9, 38.38], [2.58, 2.84, 36.15], [1.18, 1.56, 36.3], [1.18, 4.26, 36.3], [5.35, 2.87, 34.18], [2.58, 2.88, 34.28], [2.57, 2.88, 32.03], [1.19, 1.52, 32.14], [1.19, 4.24, 32.13], [5.34, 2.87, 29.99], [2.58, 2.88, 30.19], [2.58, 8.27, 48.38], [1.21, 7.02, 48.54], [1.2, 9.73, 48.54], [5.35, 8.31, 46.53], [2.58, 8.32, 46.51], [2.57, 8.29, 44.36], [1.2, 6.97, 44.45], [1.2, 9.69, 44.45], [5.35, 8.3, 42.34], [2.58, 8.32, 42.46], [2.58, 8.27, 40.23], [1.18, 6.99, 40.37], [1.18, 9.69, 40.38], [5.35, 8.3, 38.26], [2.58, 8.32, 38.38], [2.58, 8.27, 36.15], [1.18, 6.99, 36.3], [1.18, 9.69, 36.3], [5.35, 8.3, 34.18], [2.58, 8.31, 34.27], [2.57, 8.31, 32.04], [1.19, 6.95, 32.12], [1.19, 9.65, 32.15], [5.35, 8.31, 30.15], [2.57, 8.31, 30.16]], "relaxed_positions_A": [[1.46, 1.28, 7.46], [4.11, 4.14, 7.57], [0.35, 0.46, 9.29], [5.17, 4.98, 9.39], [2.74, 2.65, 8.8], [4.13, 6.88, 10.35], [1.45, 9.42, 10.4], [1.42, 3.95, 10.47], [4.1, 1.47, 10.5], [2.76, 5.45, 11.85], [2.79, 10.84, 11.82], [0.01, 8.15, 11.83], [1.37, 1.41, 13.15], [4.23, 3.99, 13.2], [4.08, 9.42, 13.23], [1.4, 6.86, 13.29], [0.0, 0.0, 14.6], [5.54, 5.43, 14.6], [2.77, 2.71, 14.6], [4.14, 6.86, 15.91], [1.46, 9.42, 15.97], [1.31, 3.99, 16.01], [4.17, 1.43, 16.06], [2.77, 5.43, 17.37], [2.77, 0.0, 17.37], [0.0, 8.14, 17.37], [1.37, 1.43, 18.69], [4.23, 3.99, 18.74], [4.08, 9.42, 18.78], [1.4, 6.86, 18.83], [0.0, 0.0, 20.15], [0.0, 5.43, 20.15], [2.77, 2.71, 20.15], [4.15, 6.85, 21.49], [1.45, 9.4, 21.49], [1.32, 4.01, 21.55], [4.18, 1.41, 21.61], [2.74, 5.47, 22.98], [2.76, 10.81, 22.89], [5.56, 8.13, 22.93], [1.5, 1.47, 24.26], [4.16, 4.0, 24.31], [4.08, 9.4, 24.34], [1.44, 7.0, 24.48], [5.26, 0.4, 25.34], [0.74, 4.76, 25.03], [2.86, 2.72, 25.9], [1.45, 4.12, 27.19], [4.13, 1.24, 27.21], [5.41, 5.5, 48.44], [4.08, 4.14, 48.61], [4.08, 6.86, 48.61], [2.66, 5.5, 46.56], [5.44, 5.5, 46.59], [5.43, 5.5, 44.39], [4.05, 4.15, 44.5], [4.05, 6.86, 44.5], [2.66, 5.5, 42.42], [5.44, 5.5, 42.49], [5.44, 5.5, 40.3], [4.05, 4.15, 40.4], [4.05, 6.86, 40.4], [2.67, 5.5, 38.32], [5.44, 5.5, 38.39], [5.44, 5.5, 36.2], [4.05, 4.14, 36.3], [4.05, 6.86, 36.3], [2.67, 5.5, 34.22], [5.44, 5.5, 34.3], [5.44, 5.49, 32.07], [4.05, 4.14, 32.17], [4.05, 6.86, 32.16], [2.66, 5.49, 30.12], [5.42, 5.51, 30.21], [5.41, 0.08, 48.44], [4.08, 9.57, 48.61], [4.08, 1.43, 48.61], [2.66, 0.08, 46.56], [5.44, 0.08, 46.59], [5.43, 0.07, 44.39], [4.05, 9.57, 44.5], [4.05, 1.43, 44.5], [2.66, 0.07, 42.42], [5.44, 0.08, 42.49], [5.44, 0.07, 40.3], [4.05, 9.57, 40.4], [4.05, 1.43, 40.4], [2.67, 0.07, 38.32], [5.44, 0.07, 38.39], [5.44, 0.07, 36.2], [4.05, 9.57, 36.29], [4.05, 1.43, 36.3], [2.67, 0.07, 34.22], [5.44, 0.07, 34.29], [5.45, 0.08, 32.08], [4.05, 9.56, 32.15], [4.05, 1.42, 32.16], [2.68, 0.08, 30.11], [5.47, 0.05, 30.22], [2.64, 2.79, 48.44], [1.31, 1.43, 48.61], [1.31, 4.14, 48.61], [5.43, 2.79, 46.56], [2.67, 2.79, 46.59], [2.66, 2.79, 44.39], [1.28, 1.43, 44.5], [1.28, 4.15, 44.5], [5.44, 2.79, 42.42], [2.66, 2.79, 42.49], [2.67, 2.79, 40.3], [1.28, 1.43, 40.4], [1.28, 4.14, 40.4], [5.44, 2.79, 38.32], [2.67, 2.79, 38.39], [2.67, 2.79, 36.2], [1.28, 1.43, 36.3], [1.28, 4.14, 36.3], [5.44, 2.79, 34.22], [2.67, 2.79, 34.3], [2.67, 2.78, 32.07], [1.28, 1.43, 32.17], [1.28, 4.15, 32.16], [5.44, 2.78, 30.05], [2.67, 2.78, 30.23], [2.64, 8.22, 48.44], [1.31, 6.86, 48.61], [1.31, 9.57, 48.61], [5.43, 8.21, 46.56], [2.67, 8.21, 46.59], [2.66, 8.21, 44.39], [1.28, 6.86, 44.5], [1.28, 9.57, 44.5], [5.44, 8.21, 42.42], [2.66, 8.21, 42.49], [2.67, 8.21, 40.3], [1.28, 6.86, 40.4], [1.28, 9.57, 40.4], [5.44, 8.21, 38.32], [2.67, 8.21, 38.39], [2.67, 8.21, 36.2], [1.28, 6.86, 36.29], [1.28, 9.57, 36.29], [5.44, 8.21, 34.22], [2.67, 8.21, 34.29], [2.67, 8.21, 32.07], [1.28, 6.86, 32.15], [1.28, 9.56, 32.17], [5.44, 8.21, 30.15], [2.67, 8.21, 30.2]], "largest_force_eV_per_A": 0.017}, "notes_on_the_results": {"warnings": ["ZnAl₂Se₄'s bare levels, and so the dipole, are those of its partly filled plane, and may be far from a real surface's. So may the line-up, where the crystals hardly bond.", "In the slab of BaTiO₃, the elements' potentials have shifted from the bulk's by amounts that differ by 0.25 eV, and their mean places its edges.", "The film is thin, and has vacuum above it, so one under an electrode could keep more polarisation. Where the cell is wide enough, it may have lost its field by splitting into columns that are polarised in opposite directions, in a pattern that depends on the cell and can differ between the joined cell and the film alone. The comparison with measurements had nearly rigid films, and doesn't test a freed one.", "The pairs of endings were ranked with nearly rigid films, and another could come first if its film were freed too. The standard errors don't allow for that, or for a tie.", "In r²SCAN+rVV10 the joined cell has next to no gap, so charge may have passed between the crystals, which can keep the film polarised there. Its structure and bonding are less sure for that."], "why_null": "Values of valence_offset_eV, conduction_offset_eV, work_of_separation_J_per_m2, interface_dipole_eV and alignment that aren't known to be sound are left out."}, "run_times": ["structure search with the learned potential PET-MAD and D3 (149 atoms): 634 s on 16 vCPUs (AMD EPYC).", "r²SCAN+rVV10 potentials and edges of a bulk crystal in our DFT code, 2 runs (5 to 7 atoms): 7 to 17 s each on 16 vCPUs (AMD EPYC, Intel Xeon).", "HSE06 band edges of a bulk crystal in our DFT code, 2 runs (5 to 7 atoms): 12 to 19 s each on 16 vCPUs (AMD EPYC, Intel Xeon).", "r²SCAN+rVV10 relaxation of a slab in our DFT code, 4 runs (49 to 149 atoms): 56 to 2,140 s each on 16 vCPUs (AMD EPYC).", "r²SCAN+rVV10 single point of a slab in our DFT code, 4 runs (49 to 149 atoms): 18 to 306 s each on 16 vCPUs (AMD EPYC).", "r²SCAN+rVV10 relaxation of a slab in our DFT code (100 atoms): 690 s on 16 vCPUs (AMD EPYC).", "r²SCAN+rVV10 single point of a slab in our DFT code (100 atoms): 175 s on 16 vCPUs (AMD EPYC).", "r²SCAN+rVV10 single point of a slab in our DFT code, 3 runs (149 atoms): 171 to 470 s each on 16 vCPUs (AMD EPYC, Intel Xeon).", "r²SCAN+rVV10 single point of a slab in our DFT code, 3 runs (49 to 100 atoms): 73 to 194 s each on 8 vCPUs (Intel Xeon).", "potentials and band edges of a bulk crystal in our DFT code, in r²SCAN+rVV10, 2 runs (5 to 7 atoms): 5 to 13 s each on 16 vCPUs (AMD EPYC, Intel Xeon).", "r²SCAN+rVV10 relaxation of a slab in our DFT code, by its own optimiser, 3 runs (100 to 149 atoms): 199 to 1,401 s each on 32 vCPUs (AMD EPYC, Intel Xeon).", "HSE06 band edges of ZnAl₂Se₄, at listed points and over the zone, in our DFT code (7 atoms): 13 s on 16 vCPUs (AMD EPYC).", "HSE06 band edges of BaTiO₃, at listed points and over the zone, in our DFT code (5 atoms): 12 s on 16 vCPUs (Intel Xeon)."]}